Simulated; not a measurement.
{"material": "R-3m TlSbTe₂(10-14) on P4₁2₁2 TeO₂(101)", "family": "junctions of semiconductors and insulators", "design": {"substrate": "TeO2", "film": "TlSbTe2", "fit": 1}, "method": "One abrupt interface between two stoichiometric slabs in vacuum, at 0 K, with the film strained to the substrate. Indices are on the axes of each space group's standard setting. Each crystal was relaxed beforehand in r²SCAN+rVV10 in VASP. The learned potential PET-MAD ranked its faces and endings, and with D3 chose the arrangement, and but for magnetic metals and some other magnets set the film's thinning and inner displacements and each slab's far face, which DFT holds as they are. r²SCAN+rVV10 in our DFT code (PAW, 480 eV, dipole correction) relaxed up to 6 Å on each side of the interface, and the same atoms of each slab alone, for up to three pairs of endings. The values are those of the pair with the highest work of separation less the cost of its two cuts, which is the potential's less what the bare slabs gain in DFT. Band edges are those of the unstrained bulk crystals in HSE06, plus any spin–orbit shift, lined up by the atoms' potentials in each slab's middle, and followed to the interface along any field there. The spin–orbit shifts of TlSbTe₂ are HSE06's own, on that build. They're how far the whole zone's edges move, against the mean potential, when the coupling is turned on. The spin–orbit shifts of TeO₂ are from r²SCAN in VASP.", "check_against_measurements": {"summary": "The valence offsets were compared with published measurements on 103 pairs, whatever face was measured, and the conduction offsets on 40, many of them derived from measured gaps. They were 0.91 and 0.93 eV off (root mean square). Half of the valence offsets were within 0.38 eV, but 19 missed by over 1 eV, and the worst by 3.9 eV. Sorted afterwards, those with a face that is said to be made neutral by a partly filled plane, or with a warning of a field, did no better than predicting no change, and those with a gap of over 6 eV were about 1.2 eV off. The work and the dipole are unchecked. About a fifth of the library was added after this comparison: most of its magnets, ordered alloys and semimetals, every crystal of over 24 atoms, and those with Pr, Nd or a noble gas.", "properties": {"valence offset": {"bar": "missed, with a mean error in a change of 0.92 eV, against a bar of 0.35 and 1.76 for predicting no change", "least_change_taken_as_resolved": "0.95 eV"}, "conduction offset": {"bar": "missed, with a mean error in a change of 0.70 eV, against a bar of 0.35 and 1.42 for predicting no change", "least_change_taken_as_resolved": "0.95 eV"}}}, "known_limit": "Our DFT code often warns that a k-mesh, which is shifted off Γ, lacks the crystal's symmetry. For 107 bulk crystals with that warning, the HSE06 gaps were within 0.1 eV of VASP's. Its effect on the slabs is untested.", "warnings": ["Nothing tests how far the two crystals would react in time, or whether this interface could be grown. Other faces, endings or oxygen contents can give very different values."], "caution": "Some of these results are doubtful; see the notes after them.", "substrate": {"formula": "TeO2", "space_group": "P4_12_12", "lattice_lengths_A": [4.776, 4.776, 7.6], "face": "(101)", "cells_in_the_ending": 1, "outer_planes_before_relaxing": "TeO₂, TeO at 0.9 Å, O at 1.2 Å, TeO at 1.7 Å", "on_the_relaxed_bare_face": "each element's outermost atom lies at a depth of 0.0 Å for O and 0.1 Å for Te", "hse06_gap_eV": 4.12, "r2scan_rvv10_gap_without_spin_orbit_coupling_eV": 3.46, "spin_orbit_coupling_included": true, "bare_ionisation_energy_eV": 7.07, "bare_electron_affinity_eV": 2.94}, "film": {"formula": "TlSbTe2", "space_group": "R-3m", "lattice_lengths_A": [4.449, 4.449, 23.265], "face": "(10-14)", "cells_in_the_ending": 1, "outer_planes_before_relaxing": "TlSbTe₂, TlSbTe₂ at 3.3 Å", "on_the_relaxed_bare_face": "each element's outermost atom lies at a depth of 0.0 Å for Te, 0.0 Å for Tl and 0.3 Å for Sb", "note": "The lattice lengths are the unstrained crystal's, and the bare levels the strained film's.", "hse06_gap_eV": null, "r2scan_rvv10_gap_without_spin_orbit_coupling_eV": 0.17, "spin_orbit_coupling_included": true, "bare_ionisation_energy_eV": null, "bare_electron_affinity_eV": null}, "fit": "2 cells of TlSbTe₂(10-14) on 2 of TeO₂(101), with [1-210] along [10-1], in 85.7 Å² and 176 atoms; the film is strained by +2.7% and +0.9% in the plane and +0.0% along its normal", "values": {"valence_offset_eV": null, "conduction_offset_eV": null, "work_of_separation_J_per_m2": 0.44, "shortest_distance_across_A": 2.56, "interface_dipole_eV": -0.1, "alignment": null}, "standard_errors": {}, "definitions": {"valence_offset_eV": "The film's valence edge less the substrate's.", "conduction_offset_eV": "The film's conduction edge less the substrate's.", "work_of_separation_J_per_m2": "The energy to part the interface into two relaxed slabs, with the film still strained.", "shortest_distance_across_A": "The shortest distance between an atom of the substrate and one of the film.", "interface_dipole_eV": "How far joining raises the film's levels against the substrate's, from where a common vacuum level puts them."}, "search": ["the learned potential PET-MAD, with D3's dispersion, relaxed 32 placings, and has a work of separation of 0.44 J/m² for this one", "TeO₂ ends, before relaxing and in one cell of its face, in TeO₂, TeO at 0.9 Å, O at 1.2 Å, TeO at 1.7 Å", "TlSbTe₂ ends, before relaxing and in one cell of its face, in TlSbTe₂, TlSbTe₂ at 3.3 Å"], "other_endings": [], "bonding": "shortest distance across 2.56 Å (Tl–O, the film's atom first); contacts within 1.17 times their covalent radii and 0.7 Å of both atoms' shortest: none", "structure": {"cell_A": [[0.0, 8.976, 0.0], [-9.552, 0.0, 0.0], [0.0, 0.0, 56.0]], "symbols": "Te O O O Te O O Te O O O Te Te O O O Te O O Te O O O Te Te O O O Te O O Te O O O Te Te O O O Te O O Te O O O Te Te O O O Te O O Te O O O Te Te O O O Te O O Te O O O Te Te O O O Te O O Te O O O Te Te O O O Te O O Te O O O Te Te O O O Te O O Te O O O Te Te O O O Te O O Te O O O Te Te Tl Sb Te Te Tl Sb Te Te Tl Sb Te Te Tl Sb Te Te Tl Sb Te Te Tl Sb Te Te Tl Sb Te Te Tl Sb Te Te Tl Sb Te Te Tl Sb Te Te Tl Sb Te Te Tl Sb Te Te Tl Sb Te Te Tl Sb Te", "substrate_atoms": 120, "positions_from_the_learned_potential_A": [[-0.04, 7.47, 7.6], [-4.05, 5.41, 7.75], [-0.91, 0.23, 7.5], [-0.75, 2.97, 8.0], [-2.1, 1.7, 8.33], [-1.4, 6.71, 8.68], [-3.74, 8.15, 9.09], [-4.61, 4.39, 9.23], [-3.21, 3.12, 9.48], [-3.16, 5.57, 10.38], [-1.66, 1.05, 10.07], [-2.5, 7.32, 10.37], [-0.09, 1.4, 11.52], [-4.12, 7.74, 11.68], [-0.65, 3.18, 11.73], [-1.15, 5.8, 12.23], [-2.28, 4.29, 12.54], [-1.23, 0.51, 12.74], [-3.62, 1.86, 13.16], [-4.67, 7.05, 13.36], [-3.54, 5.57, 13.65], [-3.04, 8.14, 14.17], [-1.73, 3.69, 14.24], [-2.5, 0.96, 14.37], [-0.11, 3.95, 15.57], [-4.12, 1.22, 15.7], [-0.66, 5.74, 15.77], [-1.16, 8.32, 16.29], [-2.28, 6.83, 16.58], [-1.23, 3.05, 16.78], [-3.62, 4.4, 17.2], [-4.67, 0.62, 17.41], [-3.54, 8.11, 17.69], [-3.04, 1.71, 18.22], [-1.73, 6.23, 18.28], [-2.5, 3.5, 18.42], [-0.11, 6.49, 19.61], [-4.12, 3.76, 19.75], [-0.66, 8.29, 19.81], [-1.16, 1.88, 20.34], [-2.28, 0.4, 20.62], [-1.23, 5.59, 20.83], [-3.62, 6.94, 21.25], [-4.67, 3.17, 21.47], [-3.54, 1.66, 21.78], [-3.03, 4.26, 22.27], [-1.73, 8.71, 22.32], [-2.48, 6.06, 22.47], [-0.1, 0.13, 23.61], [-4.03, 6.37, 23.91], [-0.74, 1.88, 23.68], [-0.89, 4.38, 24.49], [-2.23, 3.05, 24.75], [-1.3, 8.25, 24.89], [-3.73, 0.7, 25.26], [-4.52, 5.73, 25.64], [-3.21, 4.41, 25.99], [-3.18, 7.12, 26.48], [-1.67, 2.13, 26.3], [-2.43, 8.89, 26.38], [-4.82, 7.47, 7.6], [-8.83, 5.41, 7.75], [-5.68, 0.23, 7.5], [-5.52, 2.97, 8.0], [-6.88, 1.7, 8.33], [-6.18, 6.71, 8.68], [-8.52, 8.15, 9.09], [-9.38, 4.39, 9.23], [-7.99, 3.12, 9.48], [-7.93, 5.57, 10.38], [-6.44, 1.05, 10.07], [-7.28, 7.32, 10.37], [-4.87, 1.4, 11.52], [-8.89, 7.74, 11.68], [-5.42, 3.18, 11.73], [-5.92, 5.8, 12.23], [-7.05, 4.29, 12.54], [-6.01, 0.51, 12.74], [-8.4, 1.86, 13.16], [-9.44, 7.05, 13.36], [-8.32, 5.57, 13.65], [-7.82, 8.14, 14.17], [-6.51, 3.69, 14.24], [-7.27, 0.96, 14.37], [-4.88, 3.95, 15.57], [-8.9, 1.22, 15.7], [-5.43, 5.74, 15.77], [-5.93, 8.32, 16.29], [-7.05, 6.83, 16.58], [-6.01, 3.05, 16.78], [-8.4, 4.4, 17.2], [-9.44, 0.62, 17.41], [-8.32, 8.11, 17.69], [-7.82, 1.71, 18.22], [-6.51, 6.23, 18.28], [-7.27, 3.5, 18.42], [-4.88, 6.49, 19.61], [-8.9, 3.76, 19.75], [-5.43, 8.29, 19.81], [-5.93, 1.88, 20.34], [-7.05, 0.4, 20.62], [-6.01, 5.59, 20.83], [-8.4, 6.94, 21.25], [-9.44, 3.17, 21.47], [-8.32, 1.66, 21.77], [-7.81, 4.26, 22.28], [-6.51, 8.7, 22.32], [-7.25, 6.05, 22.47], [-4.88, 0.12, 23.6], [-8.81, 6.39, 23.92], [-5.52, 1.88, 23.67], [-5.67, 4.35, 24.51], [-7.02, 3.03, 24.78], [-6.08, 8.26, 24.89], [-8.52, 0.68, 25.3], [-9.28, 5.75, 25.65], [-8.0, 4.4, 26.0], [-7.95, 7.11, 26.48], [-6.44, 2.1, 26.32], [-7.18, 8.9, 26.4], [-2.38, 0.42, 48.49], [-5.1, 7.15, 48.5], [-0.4, 7.17, 48.22], [-7.59, 0.41, 48.26], [-0.24, 7.15, 45.39], [-2.86, 0.42, 45.22], [-7.54, 0.43, 45.35], [-5.46, 7.15, 45.14], [-7.85, 0.44, 42.11], [-0.91, 7.17, 42.0], [-5.68, 7.17, 41.99], [-3.52, 0.43, 41.87], [-5.66, 7.17, 38.9], [-8.27, 0.44, 38.79], [-3.5, 0.44, 38.78], [-1.33, 7.16, 38.66], [-3.48, 0.44, 35.69], [-6.09, 7.17, 35.58], [-1.31, 7.17, 35.57], [-8.7, 0.43, 35.45], [-1.58, 7.13, 32.52], [-4.19, 0.43, 32.27], [-9.02, 0.46, 32.18], [-6.82, 7.19, 32.19], [-9.22, 0.44, 29.24], [-2.05, 6.99, 29.3], [-7.0, 6.94, 29.36], [-4.58, 0.55, 29.04], [-2.38, 4.91, 48.49], [-5.1, 2.66, 48.5], [-0.4, 2.68, 48.22], [-7.59, 4.9, 48.26], [-0.24, 2.66, 45.39], [-2.86, 4.9, 45.22], [-7.54, 4.92, 45.35], [-5.46, 2.66, 45.14], [-7.85, 4.92, 42.11], [-0.91, 2.68, 42.0], [-5.68, 2.68, 41.99], [-3.52, 4.92, 41.87], [-5.66, 2.68, 38.9], [-8.27, 4.92, 38.79], [-3.5, 4.92, 38.78], [-1.33, 2.68, 38.66], [-3.48, 4.92, 35.69], [-6.09, 2.68, 35.58], [-1.31, 2.68, 35.57], [-8.7, 4.92, 35.45], [-1.55, 2.71, 32.45], [-4.21, 4.89, 32.36], [-9.05, 4.89, 32.34], [-6.83, 2.62, 32.05], [-9.05, 4.93, 29.32], [-2.14, 2.82, 28.78], [-6.65, 2.59, 29.15], [-4.87, 4.93, 29.09]], "relaxed_positions_A": [[-0.04, 7.47, 7.6], [-4.05, 5.41, 7.75], [-0.91, 0.23, 7.5], [-0.75, 2.97, 8.0], [-2.1, 1.7, 8.33], [-1.4, 6.71, 8.68], [-3.74, 8.15, 9.09], [-4.61, 4.39, 9.23], [-3.21, 3.12, 9.48], [-3.16, 5.57, 10.38], [-1.66, 1.05, 10.07], [-2.5, 7.32, 10.37], [-0.09, 1.4, 11.52], [-4.12, 7.74, 11.68], [-0.65, 3.18, 11.73], [-1.15, 5.8, 12.23], [-2.28, 4.29, 12.54], [-1.23, 0.51, 12.74], [-3.62, 1.86, 13.16], [-4.67, 7.05, 13.36], [-3.54, 5.57, 13.65], [-3.04, 8.14, 14.17], [-1.73, 3.69, 14.24], [-2.5, 0.96, 14.37], [-0.11, 3.95, 15.57], [-4.12, 1.22, 15.7], [-0.66, 5.74, 15.77], [-1.16, 8.32, 16.29], [-2.28, 6.83, 16.58], [-1.23, 3.05, 16.78], [-3.62, 4.4, 17.2], [-4.67, 0.62, 17.41], [-3.54, 8.11, 17.69], [-3.04, 1.71, 18.22], [-1.73, 6.23, 18.28], [-2.5, 3.5, 18.42], [-0.11, 6.49, 19.61], [-4.12, 3.76, 19.75], [-0.66, 8.29, 19.81], [-1.16, 1.88, 20.34], [-2.28, 0.4, 20.62], [-1.23, 5.59, 20.83], [-3.62, 6.94, 21.25], [-4.67, 3.17, 21.47], [-3.55, 1.66, 21.76], [-3.04, 4.27, 22.27], [-1.73, 8.72, 22.32], [-2.48, 6.06, 22.47], [-0.1, 0.12, 23.6], [-4.04, 6.36, 23.89], [-0.73, 1.87, 23.68], [-0.91, 4.37, 24.47], [-2.23, 3.04, 24.75], [-1.27, 8.24, 24.89], [-3.7, 0.67, 25.24], [-4.53, 5.73, 25.62], [-3.21, 4.41, 25.95], [-3.14, 7.09, 26.44], [-1.66, 2.16, 26.3], [-2.43, 8.86, 26.37], [-4.82, 7.47, 7.6], [-8.83, 5.41, 7.75], [-5.68, 0.23, 7.5], [-5.52, 2.97, 8.0], [-6.88, 1.7, 8.33], [-6.18, 6.71, 8.68], [-8.52, 8.15, 9.09], [-9.38, 4.39, 9.23], [-7.99, 3.12, 9.48], [-7.93, 5.57, 10.38], [-6.44, 1.05, 10.07], [-7.28, 7.32, 10.37], [-4.87, 1.4, 11.52], [-8.89, 7.74, 11.68], [-5.42, 3.18, 11.73], [-5.92, 5.8, 12.23], [-7.05, 4.29, 12.54], [-6.01, 0.51, 12.74], [-8.4, 1.86, 13.16], [-9.44, 7.05, 13.36], [-8.32, 5.57, 13.65], [-7.82, 8.14, 14.17], [-6.51, 3.69, 14.24], [-7.27, 0.96, 14.37], [-4.88, 3.95, 15.57], [-8.9, 1.22, 15.7], [-5.43, 5.74, 15.77], [-5.93, 8.32, 16.29], [-7.05, 6.83, 16.58], [-6.01, 3.05, 16.78], [-8.4, 4.4, 17.2], [-9.44, 0.62, 17.41], [-8.32, 8.11, 17.69], [-7.82, 1.71, 18.22], [-6.51, 6.23, 18.28], [-7.27, 3.5, 18.42], [-4.88, 6.49, 19.61], [-8.9, 3.76, 19.75], [-5.43, 8.29, 19.81], [-5.93, 1.88, 20.34], [-7.05, 0.4, 20.62], [-6.01, 5.59, 20.83], [-8.4, 6.94, 21.25], [-9.44, 3.17, 21.47], [-8.32, 1.66, 21.75], [-7.82, 4.27, 22.28], [-6.52, 8.71, 22.32], [-7.26, 6.05, 22.46], [-4.89, 0.12, 23.6], [-8.83, 6.39, 23.9], [-5.52, 1.86, 23.7], [-5.68, 4.36, 24.53], [-7.02, 3.03, 24.81], [-6.05, 8.25, 24.9], [-8.5, 0.65, 25.27], [-9.32, 5.73, 25.6], [-8.03, 4.41, 25.97], [-7.96, 7.09, 26.45], [-6.46, 2.16, 26.37], [-7.2, 8.85, 26.38], [-2.56, 0.42, 48.44], [-5.28, 7.15, 48.44], [-0.58, 7.16, 48.17], [-7.77, 0.41, 48.21], [-0.42, 7.15, 45.33], [-3.04, 0.42, 45.17], [-7.72, 0.43, 45.3], [-5.64, 7.15, 45.09], [-8.03, 0.43, 42.06], [-1.09, 7.17, 41.94], [-5.86, 7.17, 41.94], [-3.7, 0.43, 41.82], [-5.84, 7.17, 38.85], [-8.45, 0.43, 38.73], [-3.68, 0.43, 38.73], [-1.51, 7.16, 38.61], [-3.66, 0.43, 35.64], [-6.27, 7.17, 35.52], [-1.49, 7.17, 35.52], [-8.88, 0.43, 35.4], [-1.6, 7.13, 32.46], [-4.2, 0.41, 32.23], [-9.01, 0.45, 32.18], [-6.85, 7.16, 32.18], [-9.09, 0.44, 29.21], [-2.03, 6.97, 29.25], [-6.96, 6.89, 29.36], [-4.53, 0.5, 29.01], [-2.56, 4.91, 48.44], [-5.28, 2.66, 48.44], [-0.58, 2.68, 48.17], [-7.77, 4.9, 48.21], [-0.42, 2.66, 45.33], [-3.04, 4.9, 45.17], [-7.72, 4.92, 45.3], [-5.64, 2.66, 45.09], [-8.03, 4.92, 42.06], [-1.09, 2.68, 41.94], [-5.86, 2.68, 41.94], [-3.7, 4.92, 41.82], [-5.84, 2.68, 38.85], [-8.45, 4.92, 38.73], [-3.68, 4.92, 38.73], [-1.51, 2.67, 38.61], [-3.66, 4.92, 35.64], [-6.27, 2.68, 35.52], [-1.49, 2.68, 35.52], [-8.88, 4.92, 35.4], [-1.58, 2.68, 32.41], [-4.21, 4.89, 32.31], [-9.09, 4.86, 32.3], [-6.84, 2.62, 32.07], [-9.0, 4.87, 29.3], [-2.12, 2.81, 28.74], [-6.62, 2.57, 29.14], [-4.79, 4.91, 29.08]], "largest_force_eV_per_A": 0.038}, "notes_on_the_results": {"warnings": ["Over the whole zone, and with spin–orbit coupling, HSE06 leaves TlSbTe₂ next to no gap, so it has no band edges to line up."], "why_null": "Values of hse06_gap_eV, bare_ionisation_energy_eV, bare_electron_affinity_eV, valence_offset_eV, conduction_offset_eV and alignment that aren't known to be sound are left out."}, "run_times": ["structure search with the learned potential PET-MAD and D3 (176 atoms): 601 s on 16 vCPUs (AMD EPYC).", "r²SCAN+rVV10 potentials and edges of a bulk crystal in our DFT code, 2 runs (4 to 12 atoms): 5 s each on 16 vCPUs (AMD EPYC, Intel Xeon).", "HSE06 band edges of a bulk crystal in our DFT code, 2 runs (4 to 12 atoms): 8 to 10 s each on 16 vCPUs (AMD EPYC, Intel Xeon).", "r²SCAN+rVV10 relaxation of a slab in our DFT code, 3 runs (56 to 176 atoms): 68 to 656 s each on 16 vCPUs (Intel Xeon).", "r²SCAN+rVV10 single point of a slab in our DFT code, 3 runs (56 to 176 atoms): 42 to 401 s each on 16 vCPUs (Intel Xeon).", "HSE06 band edges of TeO₂, at listed points and over the zone, in our DFT code (12 atoms): 17 s on 16 vCPUs (AMD EPYC).", "HSE06 band edges of TlSbTe₂, at listed points and over the zone, in our DFT code (4 atoms): 15 s on 16 vCPUs (AMD EPYC).", "HSE06 band edges of TlSbTe₂ over the zone, without and with spin–orbit coupling, each started from r²SCAN, in our DFT code (4 atoms): 161 s on 16 vCPUs (Intel Xeon)."]}